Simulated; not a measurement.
{"series": "Diffusion of F along interfaces of W (bcc)", "what_changes": "the liner or cap", "about": "These values are gathered from the members' own records, and the series may have further members that aren't given here. A pair of members is compared in the methods that have both. The methods disagree on it if two put it in opposite orders, each by more than any stated margin, and it's otherwise too close to tell if one is within that margin. Signs are counted likewise. A percentage is null where the mean size is within the margin. Agreement between methods doesn't show that they're right.", "quantities": [{"quantity": "activation energy in the easiest direction, in eV", "methods_and_checks": ["r²SCAN forms and saddles in the DFT code, from a learned potential's search, with the other methods as single points on those structures, scaled to their own lattices. They're at 0 K, with one defect in a small periodic cell. Each activation energy counts from the lowest state in its own cell, so an interface that binds the mover can have a higher one than the crystal and still carry more. H, B, C, N and O were made to travel only as interstitials. Guests weren't tried inside the liner or cap. This sort missed its lab check, of activation energies along wires' interfaces. Differences between liners or caps were off by 0.39 eV, or 128% of their measured size. Real liners and caps are often amorphous, and ours are crystals."], "members": [{"member": "coherent interface of W(001) with TiN(001)", "note": "For F as an interstitial, at the interface: the host can rebuild around it into a structure that is 0.19 eV lower in r²SCAN, at the relaxations' settings. That was set aside, so its forms here are only metastable, and a route through rebuilt ones might have a lower top.", "r²SCAN": 0.73, "PBEsol": 0.65, "RPBE": 0.69}, {"member": "coincidence interface of W(001) with TiN(001)", "r²SCAN": 2.21, "PBEsol": 2.11, "RPBE": 2.21}, {"member": "coincidence interface of W(110) with N-terminated TiN(111)", "note": "For F as an interstitial, at the interface: the host can rebuild around it into a structure that is 0.31 eV lower in r²SCAN, at the relaxations' settings. That was set aside, so its forms here are only metastable, and a route through rebuilt ones might have a lower top.", "r²SCAN": 3.14, "PBEsol": 2.93, "RPBE": 3.23}], "agreement": {"margin": 0.05, "all methods": {"on_each_member's_sign": {"agree": 3, "disagree": 0}, "on_each_pair's_order": {"agree": 3, "disagree": 0}}, "PBEsol against r²SCAN": {"on_each_member's_sign": {"agree": 3, "disagree": 0}, "on_each_pair's_order": {"agree": 3, "disagree": 0}, "mean_difference": -0.13, "mean_absolute_difference_as_percent_of_the_mean_size": 6.4, "mean_absolute_difference_in_changes_between_members_as_percent_of_their_mean_size": 5.4}, "RPBE against r²SCAN": {"on_each_member's_sign": {"agree": 3, "disagree": 0}, "on_each_pair's_order": {"agree": 3, "disagree": 0}, "mean_difference": 0.0167, "mean_absolute_difference_as_percent_of_the_mean_size": 2.1, "mean_absolute_difference_in_changes_between_members_as_percent_of_their_mean_size": 5.4}}}, {"quantity": "segregation energy of the lowest state, in eV (negative where it's bound)", "methods_and_checks": ["r²SCAN forms and saddles in the DFT code, from a learned potential's search, with the other methods as single points on those structures, scaled to their own lattices. They're at 0 K, with one defect in a small periodic cell. Each activation energy counts from the lowest state in its own cell, so an interface that binds the mover can have a higher one than the crystal and still carry more. H, B, C, N and O were made to travel only as interstitials. Guests weren't tried inside the liner or cap. This sort missed its lab check, of activation energies along wires' interfaces. Differences between liners or caps were off by 0.39 eV, or 128% of their measured size. Real liners and caps are often amorphous, and ours are crystals."], "members": [{"member": "coherent interface of W(001) with TiN(001)", "note": "For F as an interstitial, at the interface: the host can rebuild around it into a structure that is 0.19 eV lower in r²SCAN, at the relaxations' settings. That was set aside, so its forms here are only metastable, and a route through rebuilt ones might have a lower top.", "r²SCAN": -2.11, "PBEsol": -1.94, "RPBE": -1.83}, {"member": "coincidence interface of W(001) with TiN(001)", "r²SCAN": -5.18, "PBEsol": -4.89, "RPBE": -4.84}, {"member": "coincidence interface of W(110) with N-terminated TiN(111)", "note": "For F as an interstitial, at the interface: the host can rebuild around it into a structure that is 0.31 eV lower in r²SCAN, at the relaxations' settings. That was set aside, so its forms here are only metastable, and a route through rebuilt ones might have a lower top.", "r²SCAN": -3.82, "PBEsol": -3.24, "RPBE": -3.53}], "agreement": {"margin": 0.05, "all methods": {"on_each_member's_sign": {"agree": 3, "disagree": 0}, "on_each_pair's_order": {"agree": 3, "disagree": 0}}, "PBEsol against r²SCAN": {"on_each_member's_sign": {"agree": 3, "disagree": 0}, "on_each_pair's_order": {"agree": 3, "disagree": 0}, "mean_difference": 0.347, "mean_absolute_difference_as_percent_of_the_mean_size": 9.4, "mean_absolute_difference_in_changes_between_members_as_percent_of_their_mean_size": 13.4}, "RPBE against r²SCAN": {"on_each_member's_sign": {"agree": 3, "disagree": 0}, "on_each_pair's_order": {"agree": 3, "disagree": 0}, "mean_difference": 0.303, "mean_absolute_difference_as_percent_of_the_mean_size": 8.2, "mean_absolute_difference_in_changes_between_members_as_percent_of_their_mean_size": 2.0}}}, {"quantity": "activation energy in the easiest direction less the perfect crystal's, in eV", "methods_and_checks": ["r²SCAN forms and saddles in the DFT code, from a learned potential's search, with the other methods as single points on those structures, scaled to their own lattices. They're at 0 K, with one defect in a small periodic cell. Each activation energy counts from the lowest state in its own cell, so an interface that binds the mover can have a higher one than the crystal and still carry more. H, B, C, N and O were made to travel only as interstitials. Guests weren't tried inside the liner or cap. This sort missed its lab check, of activation energies along wires' interfaces. Differences between liners or caps were off by 0.39 eV, or 128% of their measured size. Real liners and caps are often amorphous, and ours are crystals."], "members": [{"member": "coherent interface of W(001) with TiN(001)", "note": "For F as an interstitial, at the interface: the host can rebuild around it into a structure that is 0.19 eV lower in r²SCAN, at the relaxations' settings. That was set aside, so its forms here are only metastable, and a route through rebuilt ones might have a lower top.", "r²SCAN": -0.23, "PBEsol": -0.4, "RPBE": -0.45}, {"member": "coincidence interface of W(001) with TiN(001)", "r²SCAN": 1.26, "PBEsol": 1.06, "RPBE": 1.07}, {"member": "coincidence interface of W(110) with N-terminated TiN(111)", "note": "For F as an interstitial, at the interface: the host can rebuild around it into a structure that is 0.31 eV lower in r²SCAN, at the relaxations' settings. That was set aside, so its forms here are only metastable, and a route through rebuilt ones might have a lower top.", "r²SCAN": 2.19, "PBEsol": 1.89, "RPBE": 2.09}], "agreement": {"margin": 0.05, "all methods": {"on_each_member's_sign": {"agree": 3, "disagree": 0}, "on_each_pair's_order": {"agree": 3, "disagree": 0}}, "PBEsol against r²SCAN": {"on_each_member's_sign": {"agree": 3, "disagree": 0}, "on_each_pair's_order": {"agree": 3, "disagree": 0}, "mean_difference": -0.223, "mean_absolute_difference_as_percent_of_the_mean_size": 18.2, "mean_absolute_difference_in_changes_between_members_as_percent_of_their_mean_size": 5.4}, "RPBE against r²SCAN": {"on_each_member's_sign": {"agree": 3, "disagree": 0}, "on_each_pair's_order": {"agree": 3, "disagree": 0}, "mean_difference": -0.17, "mean_absolute_difference_as_percent_of_the_mean_size": 13.9, "mean_absolute_difference_in_changes_between_members_as_percent_of_their_mean_size": 5.0}}}, {"quantity": "activation energy of that mover's dilute flux in the easiest direction less the perfect crystal's, in eV (with the segregation energy counted)", "methods_and_checks": ["r²SCAN forms and saddles in the DFT code, from a learned potential's search, with the other methods as single points on those structures, scaled to their own lattices. They're at 0 K, with one defect in a small periodic cell. Each activation energy counts from the lowest state in its own cell, so an interface that binds the mover can have a higher one than the crystal and still carry more. H, B, C, N and O were made to travel only as interstitials. Guests weren't tried inside the liner or cap. This sort missed its lab check, of activation energies along wires' interfaces. Differences between liners or caps were off by 0.39 eV, or 128% of their measured size. Real liners and caps are often amorphous, and ours are crystals."], "members": [{"member": "coherent interface of W(001) with TiN(001)", "note": "For F as an interstitial, at the interface: the host can rebuild around it into a structure that is 0.19 eV lower in r²SCAN, at the relaxations' settings. That was set aside, so its forms here are only metastable, and a route through rebuilt ones might have a lower top.", "r²SCAN": -2.34, "PBEsol": -2.33, "RPBE": -2.28}, {"member": "coincidence interface of W(001) with TiN(001)", "r²SCAN": -3.92, "PBEsol": -3.82, "RPBE": -3.78}, {"member": "coincidence interface of W(110) with N-terminated TiN(111)", "note": "For F as an interstitial, at the interface: the host can rebuild around it into a structure that is 0.31 eV lower in r²SCAN, at the relaxations' settings. That was set aside, so its forms here are only metastable, and a route through rebuilt ones might have a lower top.", "r²SCAN": -1.63, "PBEsol": -1.34, "RPBE": -1.44}], "agreement": {"margin": 0.05, "all methods": {"on_each_member's_sign": {"agree": 3, "disagree": 0}, "on_each_pair's_order": {"agree": 3, "disagree": 0}}, "PBEsol against r²SCAN": {"on_each_member's_sign": {"agree": 3, "disagree": 0}, "on_each_pair's_order": {"agree": 3, "disagree": 0}, "mean_difference": 0.133, "mean_absolute_difference_as_percent_of_the_mean_size": 5.1, "mean_absolute_difference_in_changes_between_members_as_percent_of_their_mean_size": 12.2}, "RPBE against r²SCAN": {"on_each_member's_sign": {"agree": 3, "disagree": 0}, "on_each_pair's_order": {"agree": 3, "disagree": 0}, "mean_difference": 0.13, "mean_absolute_difference_as_percent_of_the_mean_size": 4.9, "mean_absolute_difference_in_changes_between_members_as_percent_of_their_mean_size": 5.7}}}]}